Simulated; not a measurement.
{"formula": "Sr2GdPaO6", "space_group": "Fm-3m", "property": "magnetic ground state among collinear orders", "method": {"name": "r²SCAN", "program": "dft", "known_error": "On compounds whose moments are Gd's in our tests, it told rightly whether a magnet has a net moment or is an antiferromagnet in 74 of 88, and gave a net moment to 14 of the 68 antiferromagnets. Its competing phases and elements may have used any of our builds. Put on one zero, their energies agreed within 0.13 meV per atom in nine of ten, but about one magnetic run in fifty ended in another state."}, "notes": ["The moments are spins alone, and a site's is that within a sphere whose radius is about 0.4 of its atom's shortest bond.", "The values with spin–orbit coupling rest on a further run, with no atom moved and the spins started along c. All the others leave it out.", "Few compounds of Pa have been made, so a missing competing phase is likelier than usual.", "The gap in r²SCAN is typically 20 to 30% too narrow, by our tests.", "With spin–orbit coupling a gap in r²SCAN is usually too narrow, so it needn't be nearer the real one than the gap without."], "caution": "Some of these results are doubtful; see the notes after them.", "structure": {"cell": {"a": 8.777}, "sites": [["Sr", "8c", 0.25, 0.25, 0.25], ["Gd", "4a", 0, 0, 0], ["Pa", "4b", 0.5, 0.5, 0.5], ["O", "24e", 0.2548, 0, 0]], "relaxed_in": "r²SCAN", "starting_structure": "a guess, made by putting other elements into a known structure and scaling its cell"}, "values": {"magnetic_order": "antiferromagnetic", "kind_of_order_is_decided_in_this_method": false, "net_moment_μB_per_formula_unit": 0.0, "site_moments_μB": {"Gd": [6.81, -6.81]}, "with_spin_orbit": {"sizes_of_spin_moments_μB": {"Gd": 6.79}}, "without_it_on_the_same_k_points": {"sizes_of_spin_moments_μB": {"Gd": 6.81}}, "list_of_orders": [{"order": "the ground state's order (spins opposed in 2/3 of the Gd–Gd pairs at 6.21 Å)", "energy_meV_per_magnetic_atom": -0.3}, {"order": "spins opposed in half of the Gd–Gd pairs at 6.21 Å", "energy_meV_per_magnetic_atom": -0.2}, {"order": "parallel spins", "energy_meV_per_magnetic_atom": 0}]}, "ground_state": {"method": "r²SCAN", "program": "dft", "energy_above_hull_meV_per_atom": 157}, "notes_on_the_results": {"notes": ["By their coarse meshes of k-points, the list's energies can be several meV off.", "The lowest orders that were compared lie within 1 meV per magnetic atom of each other, so in this method the crystal would order only below about 10 K, if at all, unless other pairs of spins couple more strongly.", "The magnetic order is undecided, since the lowest states are too close to rank with confidence. One of them has a net moment of 7.0 μB per formula unit, and the values are for another. Spins are opposed in 2/3 of the Gd–Gd pairs at 6.21 Å and in none at 8.78 Å. The spins form alternating (100) layers, 4.4 Å apart. With its spins parallel, the net moment is 7.00 μB per formula unit, which counts the spin outside the spheres too.", "This is the lowest state found from three collinear starts. The list's distances and energies, per Gd, are from rougher runs with fewer k-points, on the structure relaxed from parallel spins. With the full k-points, and relaxed only where that promised a gain, this state lies 0.3 meV per Gd below parallel spins. Relaxing this order promised next to no gain, so its structure is the one to which the parallel start relaxed. The gap depends on the order: in r²SCAN and on the same k-points, another state, with a net moment of 7.0 μB per formula unit, has a gap that is 0.07 eV narrower. In the rougher runs, an opposed order at −0.2 meV per Gd has a gap in r²SCAN that is 0.19 eV wider than parallel spins'."]}}